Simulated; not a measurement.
{"formula": "DyY3V4O16", "space_group": "C222", "property": "refractive index and optical absorption", "method": {"name": "r²SCAN by independent particles, moved to HSE06's gap, without excitons, local fields, phonons or spin–orbit coupling", "program": "our DFT code", "known_error": "We have no test with 4f electrons held in the core, and in our tests on 54 other crystals with direct gaps over 1.2 eV, it missed the refractive index measured below the gap by 3% on average."}, "notes": ["The 4f electrons of Dy are held in the core, so every transition from or to them is missing, and the real crystal can absorb light below these onsets.", "The onsets share the error of HSE06's gap. In our tests on 35 oxides of early transition metals to which it gave over 4 eV, HSE06's gap was always wider than the measured one, mostly an edge of absorption, by 1.0 eV on average.", "The remaining notes are on the crystal's structure and ground state.", "Dy is calculated as trivalent, with its 4f electrons held in the core, so their moment and levels are left out. Its PAW file is pslibrary's, regenerated with an added f projector that was set by agreement with VASP.", "The gap in r²SCAN is usually too narrow, but the 4f levels that are left out, above all Pr's and Tb's, can really lie inside a wide gap, and make the real one narrower still."], "structure": {"cell": {"a": 6.28, "b": 10.08, "c": 10.079}, "sites": [["Dy", "2a", 0, 0, 0], ["Y", "2c", 0.5, 0, 0.5], ["Y", "4k", 0.25, 0.25, 0.2498], ["V", "2b", 0, 0.5, 0], ["V", "2d", 0, 0, 0.5], ["V", "4k", 0.25, 0.25, 0.7502], ["O", "8l", 0.0764, 0.1579, 0.8423], ["O", "8l", 0.0763, 0.342, 0.6582], ["O", "8l", 0.1737, 0.0921, 0.408], ["O", "8l", 0.1742, 0.4081, 0.0919]], "relaxed_in": "r²SCAN", "starting_structure": "a guess, made by putting other elements into another crystal's structure, and relaxing or resizing it with learned potentials"}, "values": {"refractive_index_at_long_wavelengths": 2.03, "electronic_permittivity": 4.11, "refractive_index_at_589_nm": 2.08, "refractive_index_at_589_nm_by_polarisation": {"along a": 2.2, "along b": 2.01, "along c": 2.01}, "birefringence_at_long_wavelengths": 0.168, "birefringence_at_589_nm": 0.183, "abbe_number": 28, "onset_of_direct_absorption_at_1_per_μm_eV": 4.85, "onset_above_band_gap_eV": 0.36, "onset_of_direct_absorption_at_10_per_μm_eV": 5.24, "direct_absorption_at_589_nm_per_μm": 0, "efficiency_of_an_ideal_solar_cell_0.5_μm_thick_by_direct_absorption_percent": 0.0}, "ground_state": {"method": "r²SCAN", "program": "our DFT code", "energy_above_hull_meV_per_atom": 0, "magnetic_order_without_4f_moments": "none"}, "notes_on_the_results": {"notes": ["Every transition is moved up by 1.15 eV, which makes the least direct gap 4.49 eV, as in HSE06. That is also its band gap. The calculated cell is nearly 2 copies of a smaller one, whose bands it folds together, so the least direct gap here may be an indirect gap of that smaller cell.", "The transition across r²SCAN's least direct gap, at Γ in this cell's folded zone, is forbidden or nearly so: its Kane energy 2|p|²/m is under 0.01 eV. The first transition at that point whose mean Kane energy is 1 eV or more lies 0.45 eV higher.", "Direct absorption that is under 1 per μm, but can still matter in a thick piece, begins at the least direct gap of 4.49 eV.", "The polarisations' onsets lie close together: their spread, from where one reaches 1 per μm to where all do, is 0.07 eV.", "Up to 11 eV, the mean ε₂, smoothed by 0.1 eV, has peaks of 5.8 at 5.6 eV, 4.1 at 6.3 eV, 6.4 at 8.1 eV and 4.9 at 10.3 eV."]}, "run_times": {"this_property": ["Our DFT code, HSE06 single point with band energies (24 atoms, 18 k-points, bands at 4 k-points): 2.9 min on 16 vCPUs (Intel Xeon).", "Our DFT code, r²SCAN single point with independent-particle optics (24 atoms, 48 k-points, 24-point k-mesh for the optics, 206 bands, k·p interpolation between the k-points): 3.9 min on 4 vCPUs (Intel Xeon).", "Our DFT code, r²SCAN single point with independent-particle optics (24 atoms, 48 k-points, 1 k-point for the optics, 78 empty bands): 66 s on 4 vCPUs (Intel Xeon).", "Together these used 66 vCPU-minutes."]}}